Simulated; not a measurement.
{"material": "amorphous Sb₁₈Si₁₀Se₇₂", "family": "chalcogenide glasses", "design": {"Ge": 0, "As": 0, "Sb": 18, "Si": 10, "Ga": 0, "chalcogens": {"Se": 100}}, "nominal_atomic_percent": {"Sb": 18, "Si": 10, "Se": 72.0}, "method": "One small cell of this glass. Two learned potentials were used, both NEPs fitted to r²SCAN-D3. The second is the first, fitted further with 1,739 structures of Sb with S, Se or Te. The second quenched this cell from the melt, at the density of its own larger glasses. The first's quench, which is also among the runs, only gave the glass's own record its density. r²SCAN-D3 in the DFT code relaxed the atoms without spin, with the volume held, and HSE06 was run on the result. A gap lies between a cell's highest filled and lowest empty levels at Γ. The gap without tail states leaves about four orbitals per hundred atoms out of each band. The formation energy is from the elements' crystals, with no correction. The quench is many orders of magnitude faster than any real melt's, and the glass has no hydrogen or pores, so a deposited film may be denser or lighter. This composition may crystallise or unmix when it is really melted. The potentials' structures are approximate, which can leave the gaps a little too narrow, and the second's haven't been compared with measurements. No glass with Sb and without Ge was compared with measurements.", "check_against_measurements": "None of these values has been checked against measurements.", "atoms_in_the_cell": {"Sb": 14, "Se": 57, "Si": 8}, "shows_crystalline_order": false, "formation_energy_ev_per_atom": -0.192, "r2scan_gap_ev": null, "r2scan_gap_without_tail_states_ev": 1.869, "hse06_gap_ev": null, "hse06_gap_without_tail_states_ev": 2.383, "relaxation": {"converged": true, "largest_force_left_ev_per_angstrom": 0.025}, "structure_from_the_learned_potential": {"cubic_cell_side_angstrom": 13.491, "positions_angstrom": {"Sb": [[10.309, 4.801, 12.872], [1.152, 8.113, 2.874], [1.747, 1.373, 10.758], [0.296, 4.455, 4.117], [7.058, 13.437, 1.56], [7.946, 8.518, 3.509], [1.65, 12.781, 1.245], [3.172, 9.881, 7.86], [8.567, 0.737, 8.836], [3.101, 3.322, 1.429], [8.942, 4.33, 8.665], [9.173, 9.457, 10.8], [5.408, 6.79, 5.477], [13.462, 6.267, 11.829]], "Se": [[6.168, 2.615, 3.94], [3.822, 8.618, 11.93], [11.706, 7.43, 7.246], [13.3, 9.149, 9.702], [5.674, 12.079, 7.171], [0.452, 10.081, 11.773], [8.633, 9.737, 7.384], [1.515, 7.284, 5.395], [5.716, 9.201, 4.647], [13.033, 10.48, 6.293], [3.59, 9.618, 0.548], [5.357, 2.831, 0.194], [7.204, 11.177, 10.547], [9.009, 2.598, 10.57], [2.551, 5.648, 0.132], [6.466, 5.074, 9.134], [6.713, 4.649, 0.763], [3.072, 1.013, 7.77], [1.525, 1.681, 13.385], [0.844, 13.397, 5.738], [3.15, 3.566, 10.431], [10.804, 5.724, 5.898], [8.139, 1.963, 2.831], [8.705, 11.671, 2.648], [13.218, 2.164, 2.935], [8.451, 0.256, 12.875], [2.313, 3.256, 5.224], [12.497, 12.146, 2.799], [10.444, 1.144, 0.271], [3.192, 0.457, 3.018], [5.36, 8.636, 8.573], [3.22, 11.512, 9.937], [7.751, 12.154, 4.77], [13.232, 8.466, 13.29], [11.009, 6.334, 10.875], [5.313, 3.897, 7.441], [10.905, 12.457, 10.812], [12.11, 8.228, 3.467], [9.861, 6.649, 1.185], [13.077, 2.702, 10.175], [7.73, 7.34, 11.477], [5.802, 0.957, 10.074], [7.722, 5.835, 4.376], [2.15, 10.477, 3.594], [12.231, 1.377, 8.421], [12.749, 4.704, 0.272], [4.284, 5.833, 3.294], [6.592, 8.32, 1.343], [8.538, 2.427, 6.911], [9.397, 11.735, 6.369], [12.051, 13.227, 12.734], [12.344, 3.977, 6.233], [4.415, 6.409, 12.412], [3.853, 11.879, 0.003], [12.564, 12.664, 9.154], [1.725, 7.997, 8.996], [9.478, 9.988, 13.326]], "Si": [[1.474, 1.415, 4.175], [8.431, 7.984, 0.064], [6.718, 10.457, 8.439], [4.446, 13.044, 8.825], [12.97, 8.344, 5.559], [0.342, 11.58, 4.445], [4.422, 2.444, 8.959], [6.234, 4.696, 2.994]]}}, "structure_relaxed_by_dft": {"cubic_cell_side_angstrom": 13.491, "positions_angstrom": {"Sb": [[10.274, 5.012, 12.523], [1.803, 8.274, 3.217], [1.578, 1.646, 10.834], [0.387, 4.494, 4.191], [7.153, 13.15, 2.163], [7.6, 8.541, 3.642], [1.87, 12.857, 0.899], [2.491, 9.913, 7.584], [8.007, 0.852, 6.808], [3.249, 3.822, 1.709], [9.447, 3.587, 8.774], [9.067, 9.08, 10.59], [5.978, 7.098, 6.57], [0.124, 6.391, 11.772]], "Se": [[6.087, 2.731, 4.119], [3.518, 8.608, 11.916], [11.316, 7.75, 6.812], [12.894, 9.82, 10.017], [5.498, 11.733, 7.181], [0.384, 10.18, 12.109], [7.886, 8.728, 7.399], [1.605, 7.403, 5.73], [5.268, 8.836, 4.733], [13.073, 10.562, 6.243], [3.379, 9.86, 0.474], [5.308, 2.984, 0.354], [7.025, 10.797, 10.381], [8.542, 1.267, 9.341], [2.345, 5.787, 0.192], [7.123, 4.935, 9.063], [7.095, 4.454, 0.916], [3.415, 1.134, 7.544], [1.59, 1.818, 13.399], [0.978, 13.414, 5.848], [3.117, 3.723, 10.375], [10.974, 5.548, 6.026], [8.112, 1.64, 3.536], [9.398, 11.931, 2.65], [13.073, 2.217, 3.19], [7.887, 0.37, 13.23], [2.428, 3.234, 5.179], [12.775, 12.287, 2.68], [10.062, 1.207, 13.362], [3.109, 0.573, 2.862], [4.569, 8.359, 8.594], [2.752, 11.483, 9.694], [9.056, 11.268, 4.897], [13.134, 8.378, 13.42], [11.133, 6.569, 10.7], [5.805, 3.503, 7.748], [10.847, 12.383, 10.625], [12.678, 8.287, 3.276], [9.744, 6.511, 1.142], [12.823, 2.918, 10.49], [7.574, 7.164, 11.599], [5.203, 0.594, 10.461], [7.927, 5.973, 4.338], [2.47, 10.707, 3.818], [12.489, 1.685, 8.474], [12.704, 4.616, 13.425], [4.42, 5.731, 3.143], [6.536, 8.441, 1.337], [9.233, 3.073, 6.281], [10.045, 12.735, 6.423], [11.447, 12.864, 12.847], [12.929, 4.399, 6.603], [4.337, 6.588, 12.623], [4.247, 11.973, 13.438], [12.692, 12.974, 9.283], [0.923, 8.331, 8.975], [9.532, 9.869, 13.008]], "Si": [[1.442, 1.41, 4.197], [8.383, 7.995, 0.08], [6.268, 9.971, 8.454], [4.256, 12.882, 8.761], [13.021, 8.413, 5.495], [0.47, 11.719, 4.41], [4.453, 2.362, 9.179], [6.422, 4.74, 3.096]]}}, "notes_on_the_results": {"why_null": "Values of r2scan_gap_ev and hse06_gap_ev that aren't known to be sound are left out."}, "run_times": ["the first learned potential's quench at 0.5 K/ps in LAMMPS, 4 melts to a run, 4 runs (400 atoms): 5,841 to 5,943 s each on 4 vCPUs (AMD EPYC).", "the second learned potential's quench at 0.5 K/ps in LAMMPS, 16 melts to a run: 5,404 s on 16 vCPUs (AMD EPYC).", "the second learned potential's quench of small cells in LAMMPS, 6 cells to a run: 95 s on 8 vCPUs (Intel Xeon).", "r²SCAN-D3 relaxation of the atoms in the DFT code, 6 cells to a run: 582 s on 16 vCPUs (Intel Xeon).", "HSE06 single point, 6 cells to a run: 268 s on 16 vCPUs (Intel Xeon).", "r²SCAN-D3 single point, 6 cells to a run: 45 s on 16 vCPUs (AMD EPYC)."]}